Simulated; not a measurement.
{"formula": "Ba3InCmS6", "space_group": "R-3c", "property": "magnetic ordering temperature, exchange couplings and magnons", "method": {"name": "r²SCAN+rVV10 fit to collinear orders' energies, with a classical Monte Carlo", "program": "The DFT code and UppASD 6.0.2", "known_error": "Our tests had too few crystals with such spins to give its error."}, "notes": ["These values belong to the calculated collinear order, which may well not be the real one, and another order would have others.", "The couplings are from the energies of collinear orders, with the relaxed crystal held. 10 runs were made, in cells of up to 44 atoms. The k-meshes have 8 to 27 points.", "The Curie–Weiss temperature is much rougher than an ordering temperature, and can have the wrong sign where couplings compete.", "With the same couplings, quantum spins S would have mean-field and Curie–Weiss temperatures (S + 1)/S times as large as these classical ones.", "The remaining notes are on the crystal's structure and ground state.", "Nearly all the compounds of Cm from which the hull is built are copies of like elements' compounds, so a missing competing phase is likelier than usual.", "The gap in r²SCAN+rVV10 is typically 20 to 30% too narrow, by our tests.", "r²SCAN+rVV10 can choose the wrong magnetic order, or give one to a crystal that really has none."], "caution": "Some of these results are doubtful; see the notes after them.", "structure": {"cell": {"a": 12.116, "c": 13.904}, "sites": [["Ba", "18e", 0.3802, 0, 0.25], ["In", "6b", 0, 0, 0], ["Cm", "6a", 0, 0, 0.25], ["S", "36f", 0.0274, 0.1848, 0.3846]], "relaxed_in": "r²SCAN+rVV10", "starting_structure": "a guess, made by putting other elements into another crystal's structure, with its cell estimated from like compounds, by learned potentials and a fit to DFT's volumes"}, "values": {"neel_temperature_K": null}, "ground_state": {"method": "r²SCAN+rVV10", "program": "dft", "energy_above_hull_meV_per_atom": 0, "magnetic_order": "antiferromagnetic", "kind_of_order_is_decided_in_this_method": false}, "notes_on_the_results": {"notes": ["The fit is too poor for any of the figures below to be given as a value. Such a misfit comes from couplings of more than two spins, from orbitals that are filled differently in different orders, or from longer couplings than could be fitted.", "They are fitted to E = −Σ J e·e over pairs of unit vectors, so a positive J favours parallel spins. There are 3 couplings, out to 8.4 Å, which take in those of longer bonds. The fit misses the energies by 0.01 meV per spin, where those energies span 0.19 meV per spin. The spins are Cm 7.0 μB, by the orders' net moments. Spin–orbit coupling is left out, and the functional describes the f moments of Cm badly, so what follows may be far from the truth.", "The chief couplings in meV, each with the first atom's number of such neighbours and how their spins lie: Cm–Cm +0.02 (2 at 6.95 Å, opposed), −0.03 (6 at 7.37 Å, opposed), −0.01 (6 at 8.39 Å, parallel).", "All of one atom's couplings add up to: Cm +0.09 meV. In such a sum each counts as positive where it favours this order. In the model, parallel spins lie 0.15 meV per spin above this order, with the structure held.", "Cooled in UppASD, the model ends in a spiral or canted state, 0.05 meV per spin below this order. That gain is 51.3% of the cooled state's energy. In that state the Cm–Cm pairs at 6.95 Å that are opposed in this order have a mean cosine of +0.95, and the Cm–Cm pairs at 8.39 Å that are parallel in this order have a mean cosine of −0.31.", "In a classical Monte Carlo (UppASD) the cooled state orders at 0.42 K, against 0.68 K in mean field. That state isn't the collinear order that was calculated. The Curie–Weiss temperature is −0.83 K for these classical spins.", "The remaining notes are on the crystal's structure and ground state.", "The magnetic order is undecided, since the lowest states are too close to rank with confidence."]}, "run_times": {"this_property": ["r²SCAN+rVV10 single point, 10 runs (spin-polarised): from 33 s (22 atoms, 3×3×3 k-mesh) to 2.8 min (44 atoms, 12 k-points) on 16 vCPUs (Intel Xeon), summing to 15 min.", "UppASD, classical Heisenberg Monte Carlo temperature scan with the model's ground state (2 spins and 14 couplings per cell, supercells of some thousands of spins): 13 s on 16 vCPUs (AMD EPYC).", "Together these used 4.1 vCPU-hours."]}}